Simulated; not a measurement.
{"property": "how strain changes a point defect's energies", "host": "zinc-blende GaAs", "formula": "GaAs", "defect": "S on a site of As paired with Si on a site of As", "symbol": "S_As–Si_As", "method": "Plane-wave PAW DFT, in a supercell of 256 sites with one k-point away from Γ, Gaussian smearing of 0.01 eV and no symmetry, at 0 K and without vibrations, dispersion or spin–orbit coupling. Each charge starts from its own lowest site, structure and spin, which a search of many sites, rebonded shapes and random moves had found in r²SCAN and HSE06, without strain and with an older build. HSE06 relaxed the atoms to 0.005 eV/Å without strain, and to 0.01 at each strain of the series. DD-r²SCAN and r²SCAN each moved the atoms again, without strain. Each method has its own lattice and elastic constants, and its cutoff's middle is 390 eV in HSE06, 450 eV in DD-r²SCAN and 450 eV in r²SCAN. DD-r²SCAN is a dielectric-dependent global hybrid on r²SCAN, whose 8.6% of exact exchange is the inverse of r²SCAN's optical permittivity. G₀W₀ gives only the slope of the host's gap, on r²SCAN's orbitals and lattice and among 6×6×6 k-points, and warned that its gap or screening isn't converged. Each relaxed cell was searched for lower electronic states. A strained one starts from the unstrained structure and magnetic order, so another form may come lower under strain. Dipoles come from the stress less the perfect supercell's, averaged over the defect's own symmetry.", "known_error": "Against measurements, and as a share of their mean size, HSE06 missed the volumes of 12 dopants in Si, Ge, GaAs and diamond by 20% on average, the pressure shifts of 16 levels in Si, Ge, GaAs and InP by 19%, and the traceless dipoles of 6 defects in Si and diamond by 26%, with every clear sign right. Most of those levels' shifts are largely the band's own. No other host was checked, and so no oxide or nitride.", "definitions": "Strain and stress are positive in tension. The conventional cell's a lies along x and its b in the plane of x and y, and tensors are listed as xx, yy, zz, yz, xz and xy. The elastic dipole is minus the formation energy's slope in the strain, with the atoms' chemical potentials fixed. The relaxation volume is that energy's slope in the pressure, where 1 Å³ is 6.24 meV/GPa. It's the crystal's change of volume at a fixed number of sites. An atom's listed neighbours are only its nearest, and may leave out bonds that are over about a tenth longer. Under biaxial strain the crystal is a film on the named plane with a free face, and under uniaxial stress a bar along the named direction with free sides, both by linear elasticity. Slopes are for the printed orientation under each equivalent plane or direction. The series takes at each sign the one that lowers the energy most, as if the defect could turn.", "notes": [], "host_crystal": {"space_group": "F-43m", "a_b_c_Å": {"HSE06": [5.684, 5.684, 5.684], "DD-r²SCAN": [5.658, 5.658, 5.658], "r²SCAN": [5.668, 5.668, 5.668]}, "volume_per_atom_Å3": {"HSE06": 22.95, "DD-r²SCAN": 22.64, "r²SCAN": 22.76}, "bulk_modulus_GPa": {"HSE06": 72, "DD-r²SCAN": 75, "r²SCAN": 72}, "elastic_constants_in_HSE06_GPa": {"C11": 117, "C12": 50, "C44": 60}, "band_gap_eV": {"HSE06": 1.28, "DD-r²SCAN": 1.4, "r²SCAN": 0.96}, "gap_under_pressure_meV_per_GPa": {"HSE06": 117.0, "DD-r²SCAN": 113.9, "r²SCAN": 110.7, "G₀W₀": 123.9}}, "states": [{"charge": 0, "net_spin_μB": 0, "structure_in_HSE06": {"point_group_within_0.04_Å": "m", "in_words": "One Si has 4 Ga at 2.38 to 2.40 Å, and lies on a site of As, which in the perfect crystal has 4 neighbours at a mean 2.46 Å. One S has 4 Ga at 2.46 to 2.55 Å, and lies on a site of As, which in the perfect crystal has 4 neighbours at a mean 2.46 Å.", "nearest_atoms_Å": ["Si 1.43 -1.43 0.01", "S -1.43 1.43 -0.01", "Ga 0.08 -0.08 -1.41", "Ga 0.06 -2.83 1.36", "Ga 2.83 -0.06 1.36", "Ga 2.79 -2.79 -1.40", "Ga -2.84 2.84 -1.44", "Ga 0.02 2.83 1.43", "Ga -2.83 -0.02 1.43"]}, "Bader_charges_and_volumes_in_HSE06": "Si -0.27 e and 24.1 Å³; S -0.99 e and 28.2 Å³; the perfect host's As -0.82 e and 29.4 Å³; the perfect host's Ga +0.82 e and 16.5 Å³", "elastic_dipole_eV": {"HSE06": [-1.8, -1.8, -1.5, 0.1, -0.1, 0.0], "DD-r²SCAN": [-1.8, -1.8, -1.5, 0.1, -0.1, 0.0], "r²SCAN": [-1.8, -1.8, -1.5, 0.1, -0.1, 0.0]}, "relaxation_volume_Å3": {"HSE06": -3.8, "DD-r²SCAN": -3.7, "r²SCAN": -3.9}, "slopes_of_the_formation_energy": {"meV_per_%_of_biaxial_strain": {"(0 0 1)": {"HSE06": 23, "DD-r²SCAN": 24, "r²SCAN": 24}, "(0 1 0), (1 0 0)": {"HSE06": 18, "DD-r²SCAN": 18, "r²SCAN": 18}}, "meV_per_%_of_strain_under_uniaxial_stress": {"[1 1 0], [1 -1 0]": {"HSE06": 11, "DD-r²SCAN": 12, "r²SCAN": 12}, "[1 0 -1], [0 1 1]": {"HSE06": 7, "DD-r²SCAN": 8, "r²SCAN": 8}, "[0 1 -1], [1 0 1]": {"HSE06": 10, "DD-r²SCAN": 10, "r²SCAN": 10}}}}], "agreement_of_the_methods": "Each of the defect's volumes and slopes has 3 methods. Of the 5 that aren't close to zero, they agree on every sign, and their range is a median 1% of the largest size.", "series_in_HSE06": {"hydrostatic_pressure": {"volume_change_%": [-1.5, 0.0, 1.5], "pressure_GPa": [1.12, 0.0, -1.04], "band_gap_eV": [1.413, 1.285, 1.158], "charge_0": {"change_in_formation_energy_meV": [-27, 0, 24], "mean_distance_from_Si_to_its_4_nearest_Ga_Å": [2.372, 2.383, 2.394], "mean_distance_from_S_to_its_4_nearest_Ga_Å": [2.476, 2.492, 2.508]}}, "biaxial_strain_on_(0 0 1)_unless_another_is_named": {"strain_%": [-2.0, -1.0, 0.0, 1.0, 2.0], "stress_GPa": [-2.67, -1.29, 0.0, 1.2, 2.32], "volume_change_per_unit_strain": 1.15, "band_gap_eV": [1.392, 1.342, 1.285, 1.114, 0.947], "charge_0": {"plane": ["(0 0 1)", "(0 0 1)", null, "(0 1 0)", "(0 1 0)"], "change_in_formation_energy_meV": [-55, -26, 0, 16, 28], "mean_distance_from_Si_to_its_4_nearest_Ga_Å": [2.367, 2.375, 2.383, 2.391, 2.4], "mean_distance_from_S_to_its_4_nearest_Ga_Å": [2.467, 2.479, 2.492, 2.504, 2.517]}}, "uniaxial_stress_along_[1 1 0]_unless_another_is_named": {"strain_%": [-1.0, 0.0, 1.0], "stress_GPa": [-1.25, 0.0, 1.19], "volume_change_per_unit_strain": 0.56, "band_gap_eV": [1.27, 1.285, 1.2], "charge_0": {"direction": ["[1 -1 0]", null, "[1 0 -1]"], "change_in_formation_energy_meV": [-13, 0, 6], "mean_distance_from_Si_to_its_4_nearest_Ga_Å": [2.379, 2.383, 2.387], "mean_distance_from_S_to_its_4_nearest_Ga_Å": [2.485, 2.492, 2.498]}}}, "run_times": ["HSE06 relaxation and search for lower states of the perfect supercell, in the DFT code (256 atoms): 90 s on one H200.", "HSE06 relaxation and search for lower states, in the DFT code (256 atoms): 98 s on one H100.", "HSE06 relaxations and searches for lower states under strain of the perfect supercell, in the DFT code, 5 runs (256 atoms): 169 to 315 s each on one H200.", "HSE06 relaxations and searches for lower states under strain, in the DFT code (256 atoms): 752 s on one H100.", "DD-r²SCAN relaxation and search for lower states of the perfect supercell, in the DFT code (256 atoms): 122 s on one H200.", "DD-r²SCAN relaxation and search for lower states, in the DFT code (256 atoms): 128 s on one H100.", "r²SCAN relaxation and search for lower states of the perfect supercell, in the DFT code (256 atoms): 281 s on 32 vCPUs (AMD EPYC).", "r²SCAN relaxation and search for lower states, in the DFT code (256 atoms): 584 s on 32 vCPUs (AMD EPYC 9755)."]}